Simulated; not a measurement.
{"property": "how strain changes a point defect's energies", "host": "zircon-type ZrSiO4", "formula": "ZrSiO4", "defect": "La on a site of Zr paired with Y on a site of Zr", "symbol": "La_Zr–Y_Zr", "method": "Plane-wave PAW DFT, in a supercell of 180 sites with one k-point away from Γ, Gaussian smearing of 0.01 eV and no symmetry, at 0 K and without vibrations, dispersion or spin–orbit coupling. Each charge starts from its own lowest site, structure and spin, which a search of many sites, rebonded shapes and random moves had found in r²SCAN and HSE06, without strain and with an older build. HSE06 relaxed the atoms to 0.005 eV/Å without strain, and to 0.01 at each strain of the series. DD-r²SCAN, r²SCAN and HSEsol each moved the atoms again, without strain. Each method has its own lattice and elastic constants, and its cutoff's middle is 510 eV in HSE06, 570 eV in DD-r²SCAN, 570 eV in r²SCAN and 570 eV in HSEsol. DD-r²SCAN is a dielectric-dependent global hybrid on r²SCAN, whose 25.7% of exact exchange is the inverse of r²SCAN's optical permittivity. Each relaxed cell was searched for lower electronic states, with an open shell's net spin held. A strained one starts from the unstrained structure and magnetic order, so another form may come lower under strain. Dipoles come from the stress less the perfect supercell's, averaged over the defect's own symmetry. Charged formation energies have Kumagai and Oba's correction, with r²SCAN's static permittivity and its slope in the strain. Their dipoles take the band edge's own slope, in place of the program's estimated offset.", "known_error": "Against measurements, and as a share of their mean size, HSE06 missed the volumes of 12 dopants in Si, Ge, GaAs and diamond by 20% on average, the pressure shifts of 16 levels in Si, Ge, GaAs and InP by 19%, and the traceless dipoles of 6 defects in Si and diamond by 26%, with every clear sign right. Most of those levels' shifts are largely the band's own. No other host was checked, and so no oxide or nitride.", "definitions": "Strain and stress are positive in tension. The conventional cell's a lies along x and its b in the plane of x and y, and tensors are listed as xx, yy, zz, yz, xz and xy. The elastic dipole is minus the formation energy's slope in the strain, with the atoms' chemical potentials fixed. The relaxation volume is that energy's slope in the pressure, where 1 Å³ is 6.24 meV/GPa. It's the crystal's change of volume at a fixed number of sites. An atom's listed neighbours are only its nearest, and may leave out bonds that are over about a tenth longer. A charged defect's values depend on where its electrons go, and have the Fermi level tied to the valence band's top unless they name the conduction band. Where a strain splits either edge, dipoles and slopes take its mean, while the series takes the highest valence state and the lowest conduction one. Under biaxial strain the crystal is a film on the named plane with a free face, and under uniaxial stress a bar along the named direction with free sides, both by linear elasticity. Slopes are for the printed orientation under each equivalent plane or direction. The series takes at each sign the one that lowers the energy most, as if the defect could turn. Each charge is oriented and turned by itself, so the difference of two charges' printed slopes needn't be a level's. The values hold only for the printed form and its copies under the host's symmetry. Any form on an unlike site or along an unlike bond wasn't strained, though it can lie close in energy and have slopes of the other sign.", "notes": ["By the search it can also take the charge -2, at which it wasn't strained.", "All the methods share a supercell and k-point that needn't have the host's symmetry. Where an unpaired electron has nearly equal orbitals to choose from, that can pick one or turn the dipole.", "r²SCAN has no value for the charge +1, since an atom moved 0.43 Å from HSE06's structure.", "r²SCAN has no value for the charge 0, since an atom moved 0.43 Å from HSE06's structure.", "At a biaxial strain of +1% in HSE06, the charge 0 may have changed its form, as an atom moved 0.25 Å and its energy is 20 meV lower than the stresses account for.", "At a biaxial strain of +2% in HSE06, the charge 0 may have changed its form, as an atom moved 0.26 Å and its spin moved.", "r²SCAN has no value for the charge -1, since its spin was shared out differently.", "At a biaxial strain of +2% in HSE06, the charge -1 may have changed its form, as an atom moved 0.27 Å, its spin moved and its energy is 29 meV lower than the stresses account for."], "host_crystal": {"space_group": "I4_1/amd", "a_b_c_Å": {"HSE06": [6.616, 6.616, 5.966], "DD-r²SCAN": [6.585, 6.585, 5.952], "r²SCAN": [6.623, 6.623, 5.988], "HSEsol": [6.574, 6.574, 5.936]}, "volume_per_atom_Å3": {"HSE06": 10.88, "DD-r²SCAN": 10.75, "r²SCAN": 10.94, "HSEsol": 10.69}, "bulk_modulus_GPa": {"HSE06": 223, "DD-r²SCAN": 238, "r²SCAN": 223, "HSEsol": 236}, "elastic_constants_in_HSE06_GPa": {"C11": 415, "C12": 65, "C13": 156, "C33": 491, "C44": 111, "C66": 50}, "band_gap_eV": {"HSE06": 6.49, "DD-r²SCAN": 7.79, "r²SCAN": 5.24, "HSEsol": 6.54}, "gap_under_pressure_meV_per_GPa": {"HSE06": 27.5, "DD-r²SCAN": 26.8, "r²SCAN": 27.6, "HSEsol": 25.3}, "dipole_to_add_per_unit_charge_for_the_conduction_band_in_HSE06_eV": [6.3, 6.3, 5.6, 0.0, 0.0, 0.0]}, "states": [{"charge": 1, "net_spin_μB": 3, "structure_in_HSE06": {"point_group_within_0.04_Å": "1", "in_words": "One Y has 7 O at 2.16 to 2.35 Å, 1 O at 2.68 Å and 1 Si at 3.00 Å, and lies on a site of Zr, which in the perfect crystal has 8 neighbours at a mean 2.20 Å. One La has 8 O at 2.32 to 2.56 Å and 2 Si at 3.07 to 3.15 Å, and lies on a site of Zr, which in the perfect crystal has 8 neighbours at a mean 2.20 Å. The host's other largest moves are O by 0.52 Å, O by 0.48 Å, O by 0.39 Å and O by 0.39 Å. The largest moments, in μB, are 0.48 on O, 0.48 on O, 0.35 on O and 0.33 on O.", "nearest_atoms_Å": ["Y 1.68 0.03 0.77", "La -1.68 -0.03 -0.77", "O 3.82 0.03 1.08", "O 1.61 2.20 0.33", "O 0.64 0.06 -1.20", "O 1.54 -2.17 0.34", "O -0.47 -0.18 1.47", "O -1.68 2.25 -0.36", "O -3.97 0.02 -1.15", "O 1.44 -1.19 2.73", "O 1.61 1.32 2.74", "O -1.69 -2.44 -0.44", "O -1.72 -1.24 -2.87", "O -1.71 1.30 -2.82", "O -3.00 0.02 1.30", "O 3.07 -0.18 -1.51", "Si 1.54 0.09 3.77", "Si -1.72 0.06 -3.83", "Si -1.83 0.00 2.38", "O 4.81 -1.14 -2.67"]}, "Bader_charges_and_volumes_in_HSE06": "Y +2.32 e and 11.2 Å³; La +2.28 e and 16.0 Å³; the perfect host's O -1.53 e and 13.3 Å³; the perfect host's Si +3.30 e and 2.8 Å³; the perfect host's Zr +2.81 e and 9.5 Å³", "elastic_dipole_eV": {"HSE06": [33.6, 37.5, 45.3, 0.6, -1.4, 1.7], "DD-r²SCAN": [39.5, 38.0, 47.8, 1.0, 0.2, 0.9], "HSEsol": [33.5, 37.8, 44.8, 0.7, -1.6, 1.7]}, "relaxation_volume_Å3": {"HSE06": 27.0, "DD-r²SCAN": 27.4, "HSEsol": 25.5}, "relaxation_volume_with_the_Fermi_level_at_the_conduction_band_Å3": {"HSE06": 31.4, "DD-r²SCAN": 31.7, "HSEsol": 29.6}, "slopes_of_the_formation_energy": {"meV_per_%_of_biaxial_strain": {"(0 0 1)": {"HSE06": -424, "DD-r²SCAN": -473, "HSEsol": -430}}, "meV_per_%_of_strain_under_uniaxial_stress": {"[1 0 0]": {"HSE06": -182, "DD-r²SCAN": -233, "HSEsol": -181}, "[0 1 0]": {"HSE06": -223, "DD-r²SCAN": -217, "HSEsol": -226}}}}, {"charge": 0, "net_spin_μB": 2, "structure_in_HSE06": {"point_group_within_0.04_Å": "1", "in_words": "One Y has 7 O at 2.20 to 2.32 Å, 1 O at 2.59 Å and 1 Si at 2.93 Å, and lies on a site of Zr, which in the perfect crystal has 8 neighbours at a mean 2.20 Å. One La has 8 O at 2.30 to 2.48 Å and 2 Si at 3.05 to 3.10 Å, and lies on a site of Zr, which in the perfect crystal has 8 neighbours at a mean 2.20 Å. The host's other largest moves are O by 0.52 Å and O by 0.39 Å. The largest moments, in μB, are 0.53 on O, 0.42 on O and 0.34 on O.", "nearest_atoms_Å": ["Y 1.67 0.02 0.79", "La -1.67 -0.02 -0.79", "O -0.48 -0.01 1.27", "O 3.86 0.02 1.04", "O 1.65 2.20 0.29", "O 1.61 -2.17 0.28", "O -3.93 0.02 -1.20", "O 0.68 0.03 -1.28", "O 1.69 -1.25 2.72", "O -1.65 2.28 -0.43", "O 1.68 1.29 2.73", "O -1.63 -2.44 -0.50", "O -3.00 0.00 1.27", "O -1.64 -1.25 -2.92", "O -1.62 1.31 -2.88", "O 2.98 0.00 -1.44", "Si 1.65 0.02 3.71", "Si -1.73 0.03 2.26", "Si -1.65 0.06 -3.89", "O -1.89 -4.80 -0.05"]}, "Bader_charges_and_volumes_in_HSE06": "Y +2.32 e and 11.1 Å³; La +2.27 e and 15.9 Å³", "elastic_dipole_eV": {"HSE06": [34.5, 34.3, 46.8, 0.4, -0.2, -0.8], "DD-r²SCAN": [37.5, 37.5, 48.8, -0.1, -0.1, 0.2], "HSEsol": [34.1, 34.5, 46.0, 0.6, -0.3, -0.8]}, "relaxation_volume_Å3": {"HSE06": 26.5, "DD-r²SCAN": 26.8, "HSEsol": 25.0}, "slopes_of_the_formation_energy": {"meV_per_%_of_biaxial_strain": {"(0 0 1)": {"HSE06": -392, "DD-r²SCAN": -441, "HSEsol": -396}}, "meV_per_%_of_strain_under_uniaxial_stress": {"[1 0 0]": {"HSE06": -188, "DD-r²SCAN": -210, "HSEsol": -185}, "[0 1 0]": {"HSE06": -186, "DD-r²SCAN": -210, "HSEsol": -189}}}}, {"charge": -1, "net_spin_μB": 1, "structure_in_HSE06": {"point_group_within_0.04_Å": "m", "in_words": "One Y has 7 O at 2.20 to 2.31 Å, 1 O at 2.58 Å and 1 Si at 2.93 Å, and lies on a site of Zr, which in the perfect crystal has 8 neighbours at a mean 2.20 Å. One La has 8 O at 2.31 to 2.47 Å and 2 Si at 3.05 to 3.07 Å, and lies on a site of Zr, which in the perfect crystal has 8 neighbours at a mean 2.20 Å. The largest moments, in μB, are 0.40 on O and 0.37 on O.", "nearest_atoms_Å": ["Y 1.67 0.00 0.80", "La -1.67 0.00 -0.80", "O -0.48 0.01 1.28", "O 3.87 0.00 1.05", "O 1.65 2.18 0.29", "O 1.64 -2.18 0.30", "O 0.68 -0.01 -1.27", "O -3.94 0.00 -1.19", "O 1.68 -1.27 2.73", "O -1.65 2.29 -0.44", "O 1.69 1.26 2.73", "O -1.66 -2.29 -0.44", "O -3.01 0.00 1.28", "O -1.63 1.29 -2.90", "O -1.63 -1.28 -2.90", "O 2.98 0.00 -1.42", "Si 1.65 0.00 3.72", "Si -1.73 0.01 2.26", "Si -1.65 0.00 -3.87"]}, "Bader_charges_and_volumes_in_HSE06": "Y +2.32 e and 11.0 Å³; La +2.26 e and 15.6 Å³", "elastic_dipole_eV": {"HSE06": [33.4, 35.8, 42.4, 0.0, -0.4, 0.0], "DD-r²SCAN": [34.9, 37.6, 44.6, 0.0, -0.7, 0.0], "HSEsol": [33.1, 36.4, 41.6, 0.0, -0.4, 0.0]}, "relaxation_volume_Å3": {"HSE06": 26.0, "DD-r²SCAN": 25.6, "HSEsol": 24.6}, "relaxation_volume_with_the_Fermi_level_at_the_conduction_band_Å3": {"HSE06": 21.6, "DD-r²SCAN": 21.3, "HSEsol": 20.6}, "slopes_of_the_formation_energy": {"meV_per_%_of_biaxial_strain": {"(0 0 1)": {"HSE06": -423, "DD-r²SCAN": -443, "HSEsol": -433}}, "meV_per_%_of_strain_under_uniaxial_stress": {"[1 0 0]": {"HSE06": -190, "DD-r²SCAN": -197, "HSEsol": -188}, "[0 1 0]": {"HSE06": -215, "DD-r²SCAN": -225, "HSEsol": -222}}}}], "levels": [{"transition": "(+1/0)", "above_the_valence_band_eV": {"HSE06": 0.25, "DD-r²SCAN": 0.84, "HSEsol": 0.22}, "growth_of_its_distance_from_the_valence_band_meV_per_GPa": {"HSE06": -3, "DD-r²SCAN": -3, "HSEsol": -3}, "growth_of_its_distance_from_the_conduction_band_meV_per_GPa": {"HSE06": 30, "DD-r²SCAN": 30, "HSEsol": 29}}, {"transition": "(0/-1)", "above_the_valence_band_eV": {"HSE06": 0.46, "DD-r²SCAN": 1.08, "HSEsol": 0.42}, "growth_of_its_distance_from_the_valence_band_meV_per_GPa": {"HSE06": -3, "DD-r²SCAN": -8, "HSEsol": -2}, "growth_of_its_distance_from_the_conduction_band_meV_per_GPa": {"HSE06": 31, "DD-r²SCAN": 35, "HSEsol": 28}}], "agreement_of_the_methods": "Each of the defect's volumes and slopes has 3 methods. Of the 17 that aren't close to zero, they agree on every sign, and their range is a median 7% of the largest size. They agree on the order of the charges' volumes.", "series_in_HSE06": {"hydrostatic_pressure": {"volume_change_%": [-1.5, 0.0, 1.5], "pressure_GPa": [3.49, 0.0, -3.21], "band_gap_eV": [6.585, 6.493, 6.4], "charge_+1": {"change_in_formation_energy_meV": [564, 0, -556], "the_same_at_the_conduction_band_meV": [655, 0, -649], "mean_distance_from_Y_to_its_7_nearest_O_Å": [2.245, 2.258, 2.271], "mean_distance_from_La_to_its_8_nearest_O_Å": [2.4, 2.414, 2.429]}, "charge_0": {"change_in_formation_energy_meV": [555, 0, -569], "mean_distance_from_Y_to_its_7_nearest_O_Å": [2.246, 2.258, 2.268], "mean_distance_from_La_to_its_8_nearest_O_Å": [2.388, 2.403, 2.424]}, "charge_-1": {"change_in_formation_energy_meV": [546, 0, -541], "mean_distance_from_Y_to_its_7_nearest_O_Å": [2.244, 2.256, 2.268], "mean_distance_from_La_to_its_8_nearest_O_Å": [2.376, 2.391, 2.406]}, "(+1/0)_above_the_valence_band_eV": [0.238, 0.246, 0.233], "(0/-1)_above_the_valence_band_eV": [0.451, 0.46, 0.488]}, "biaxial_strain_on_(0 0 1)": {"strain_%": [-2.0, -1.0, 0.0, 1.0, 2.0], "stress_GPa": [-8.5, -4.03, 0.0, 3.61, 6.8], "volume_change_per_unit_strain": 1.37, "band_gap_eV": [6.677, 6.583, 6.493, 6.401, 6.307], "rise_of_the_valence_top_beyond_its_mean_slope_meV": [0, 2, 0, 2, 7], "charge_+1": {"change_in_formation_energy_meV": [895, 440, 0, -408, -786], "the_same_at_the_conduction_band_meV": [1079, 529, 0, -500, -972], "mean_distance_from_Y_to_its_7_nearest_O_Å": [2.234, 2.246, 2.258, 2.27, 2.283], "mean_distance_from_La_to_its_8_nearest_O_Å": [2.395, 2.404, 2.414, 2.424, 2.435]}, "charge_0": {"change_in_formation_energy_meV": [832, 404, 0, -407, -775], "mean_distance_from_Y_to_its_7_nearest_O_Å": [2.237, 2.248, 2.258, 2.266, 2.279], "mean_distance_from_La_to_its_8_nearest_O_Å": [2.382, 2.393, 2.403, 2.419, 2.43]}, "charge_-1": {"change_in_formation_energy_meV": [901, 435, 0, -410, -826], "mean_distance_from_Y_to_its_7_nearest_O_Å": [2.235, 2.245, 2.256, 2.266, 2.276], "mean_distance_from_La_to_its_8_nearest_O_Å": [2.371, 2.381, 2.391, 2.402, 2.416]}, "(+1/0)_above_the_valence_band_eV": [0.183, 0.211, 0.246, 0.247, 0.258], "(0/-1)_above_the_valence_band_eV": [0.529, 0.49, 0.46, 0.456, 0.408]}, "uniaxial_stress_along_[1 0 0]_unless_another_is_named": {"strain_%": [-1.0, 0.0, 1.0], "stress_GPa": [-3.79, 0.0, 3.49], "volume_change_per_unit_strain": 0.65, "band_gap_eV": [6.536, 6.493, 6.449], "charge_+1": {"direction": ["[1 0 0]", null, "[0 1 0]"], "change_in_formation_energy_meV": [183, 0, -223], "the_same_at_the_conduction_band_meV": [226, 0, -267], "mean_distance_from_Y_to_its_7_nearest_O_Å": [2.254, 2.258, 2.266], "mean_distance_from_La_to_its_8_nearest_O_Å": [2.41, 2.414, 2.42]}, "charge_0": {"direction": ["[0 1 0]", null, "[1 0 0]"], "change_in_formation_energy_meV": [192, 0, -203], "mean_distance_from_Y_to_its_7_nearest_O_Å": [2.251, 2.258, 2.259], "mean_distance_from_La_to_its_8_nearest_O_Å": [2.399, 2.403, 2.414]}, "charge_-1": {"direction": ["[1 0 0]", null, "[0 1 0]"], "change_in_formation_energy_meV": [192, 0, -208], "mean_distance_from_Y_to_its_7_nearest_O_Å": [2.252, 2.256, 2.263], "mean_distance_from_La_to_its_8_nearest_O_Å": [2.385, 2.391, 2.395]}, "(+1/0)_above_the_valence_band_eV": [0.255, 0.246, 0.266], "(0/-1)_above_the_valence_band_eV": [0.46, 0.46, 0.454]}}, "run_times": ["HSE06 relaxation and search for lower states of the perfect supercell, in the DFT code (180 atoms): 40 s on one H100.", "HSE06 relaxation and search for lower states, in the DFT code, 5 runs (180 atoms): 46 to 71 s each on one H100.", "HSE06 relaxations and searches for lower states under strain of the perfect supercell, in the DFT code, 4 runs (180 atoms): 57 to 122 s each on one H200.", "HSE06 relaxations and searches for lower states under strain, in the DFT code, 3 runs (180 atoms): 282 to 344 s each on one H100.", "DD-r²SCAN relaxation and search for lower states of the perfect supercell, in the DFT code (180 atoms): 60 s on one H100.", "DD-r²SCAN relaxation and search for lower states, in the DFT code, 3 runs (180 atoms): 80 to 129 s each on one H100.", "r²SCAN relaxation and search for lower states of the perfect supercell, in the DFT code (180 atoms): 416 s on 8 vCPUs (AMD EPYC).", "r²SCAN relaxation and search for lower states, in the DFT code, 3 runs (180 atoms): 1,059 to 1,531 s each on 8 vCPUs (AMD EPYC 9755).", "HSEsol relaxation and search for lower states of the perfect supercell, in the DFT code (180 atoms): 60 s on one H100.", "HSEsol relaxation and search for lower states, in the DFT code, 3 runs (180 atoms): 57 to 89 s each on one H100."]}